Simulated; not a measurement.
{"property": "segregation of a dopant, solute or vacancy to a planar fault", "host": "Nb", "host_structure": "bcc", "fault": "top of the slip by 1/2[1 -1 1] on (1 1 0)", "guest": "Mn on a site of Nb", "series": ["Guests on sites of Nb at the top of the slip by 1/2[1 -1 1] on (1 1 0) in bcc Nb"], "definition": "A segregation energy is that of the cell with the guest at a site, less that with it at the reference, 10.6 Å from the fault's middle. A negative one means that the fault binds the guest. The crystal has slipped by 0.50 of the vector, where its energy is highest, so a negative one lowers the barrier to slip.", "method": "r²SCAN, with plane waves and PAW, in a fixed periodic cell of 108 sites, in which the faults lie 21 Å apart and the guest 9.3 Å from its images. The learned potential PET-MAD, which knows no charge, relaxed 15 starts, with the guest or its neighbours pushed off each site. r²SCAN relaxed every atom, from each ideal site, keeping each start's symmetry, with each atomic plane's centre held sideways. The plane waves faded out smoothly about a cutoff of 480 eV, with Gaussian smearing of 0.2 eV, and energies are taken to zero width. It was relaxed on 4×3×1 k-points, and its energy is on 7×6×2 (generalised). The DFT code's search for lower electronic states ran on each final structure, on the coarser mesh, and included magnetic ones. PBEsol and RPBE repeated the main sites as single points on r²SCAN's structures, at 360 and 360 eV. The structures were scaled by 0.991 for PBEsol and 1.008 for RPBE, which brings the pure host to that functional's own volume. There is no spin–orbit coupling, and no vibration or temperature. Neighbours are listed out to 3.49 Å, or to 1.22 times the nearest one's distance if that is more.", "known_errors": "These segregation energies haven't been checked against measurements. Wider or longer cells, or denser k-meshes, moved the energies of ten substitutional solutes in nonmagnetic elemental metals by 0.005 eV (5%) on average, and at most by 0.02. Larger cells weren't tried in compounds. A search with three times the starts and no symmetry changed one of 13 cases drawn at random, none of them an interstitial, by over 0.01 eV. That was Ni in TiN, by 0.06, which can leave its site in several directions. A metal's expansion is an estimate, corrected by the finer mesh's stress and a guessed stiffness, and can differ by 0.05 Å from its relaxed structure's.", "doubts": ["Some of these results are doubtful; see the notes after them."], "segregation_energy_on_the_site_nearest_the_fault's_middle_eV": {"r2SCAN": 0.041, "PBEsol": 0.053, "RPBE": 0.027}, "agreement": "The methods agree on the sign. They span 0.026, or 64% of their mean size.", "lowest_site_near_the_fault": {"height_ang": -5.91, "segregation_energy_eV": {"r2SCAN": 0.025, "PBEsol": -0.012, "RPBE": 0.005}}, "sites": [{"height_ang": -1.25, "segregation_energy_eV": {"r2SCAN": 0.041, "PBEsol": 0.053, "RPBE": 0.027}, "r2SCAN": {"without_the_guest": {"neighbours_ang": "4 Nb at 2.861, 2 Nb at 2.868, 2 Nb at 2.882, 2 Nb at 3.304, 2 Nb at 3.310", "bader_charge_e": -0.02}, "neighbours_ang": "1 Nb at 2.760, 1 Nb at 2.765, 1 Nb at 2.806, 1 Nb at 2.821, 2 Nb at 2.875, 2 Nb at 2.899, 2 Nb at 3.195, 1 Nb at 3.240, 1 Nb at 3.249", "move_off_the_site_ang": 0.15, "bader_charge_e": -0.37, "moment_muB": 3.35, "segregation_on_the_coarser_mesh_eV": 0.042}}, {"height_ang": -3.6, "segregation_energy_eV": {"r2SCAN": 0.091, "PBEsol": 0.092, "RPBE": 0.081}, "r2SCAN": {"without_the_guest": {"neighbours_ang": "2 Nb at 2.846, 4 Nb at 2.861, 2 Nb at 2.868, 2 Nb at 3.291, 2 Nb at 3.304, 2 Nb at 3.310", "bader_charge_e": 0.02}, "neighbours_ang": "1 Nb at 2.841, 1 Nb at 2.846, 3 Nb at 2.859, 1 Nb at 2.867, 2 Nb at 2.883, 2 Nb at 3.239, 1 Nb at 3.258, 1 Nb at 3.267, 2 Nb at 3.275", "move_off_the_site_ang": 0.01, "bader_charge_e": -0.31, "moment_muB": 3.38, "segregation_on_the_coarser_mesh_eV": 0.093}}, {"height_ang": -5.91, "segregation_energy_eV": {"r2SCAN": 0.025, "PBEsol": -0.012, "RPBE": 0.005}, "r2SCAN": {"without_the_guest": {"neighbours_ang": "2 Nb at 2.846, 6 Nb at 2.862, 2 Nb at 3.291, 4 Nb at 3.305", "bader_charge_e": 0.01}, "neighbours_ang": "2 Nb at 2.845, 2 Nb at 2.857, 4 Nb at 2.863, 2 Nb at 3.252, 3 Nb at 3.266, 1 Nb at 3.272", "move_off_the_site_ang": 0.0, "bader_charge_e": -0.36, "moment_muB": 3.32, "segregation_on_the_coarser_mesh_eV": 0.031}}, {"height_ang": -8.25, "segregation_energy_eV": {"r2SCAN": -0.002}, "r2SCAN": {"without_the_guest": {"neighbours_ang": "8 Nb at 2.862, 6 Nb at 3.305", "bader_charge_e": 0.0}, "neighbours_ang": "5 Nb at 2.863, 3 Nb at 2.866, 4 Nb at 3.264, 2 Nb at 3.267", "move_off_the_site_ang": 0.0, "bader_charge_e": -0.36, "moment_muB": 3.36, "segregation_on_the_coarser_mesh_eV": 0.001}}, {"height_ang": -10.59, "role": "the reference", "stands_at_eV": 0.0, "r2SCAN": {"without_the_guest": {"neighbours_ang": "8 Nb at 2.861, 6 Nb at 3.304", "bader_charge_e": 0.0}, "neighbours_ang": "4 Nb at 2.861, 4 Nb at 2.865, 4 Nb at 3.260, 2 Nb at 3.266", "move_off_the_site_ang": 0.0, "bader_charge_e": -0.36, "moment_muB": 3.36}}], "change_in_the_fault's_energy_for_each_percent_of_those_sites_mJ_per_m2": {"about": "It's an estimate for dilute guests spread at random, with no segregation. One part sums the energies on the 6 atomic planes of Nb nearest the fault, and is uncertain by about 0.6, from the reference alone. The other is from the fault's own stress, as each per cent changes the lattice by −0.069%, taken as alike along all axes.", "r2SCAN": 5.2, "its_parts": {"from_the_sites": 6.5, "from_the_lattice": -1.3}}, "relaxation_volume_at_the_reference_from_the_cell's_pressure_r2SCAN_ang3": -3.8, "clean_fault_r2SCAN": {"energy_mJ_per_m2": 670, "expansion_along_the_normal_ang": 0.15, "volume_for_each_site_ang3": 18.16}, "perfect_crystal_r2SCAN": {"space_group": "Im-3m (229)", "unstrained_cell_to_which_the_indices_refer": {"a_ang": 3.304, "b_ang": 3.304, "c_ang": 3.304, "alpha": 90.0, "beta": 90.0, "gamma": 90.0}, "bulk_modulus_at_fixed_shape_and_sites_GPa": 174}, "structures_r2SCAN": {"about": "The atoms are those nearest the guest, in Å from it, with z along the fault's normal.", "cell_ang": [[7.629, -5.395, 0.0], [1.907, 10.79, 0.0], [-1.431, 0.0, 21.181]], "at_a_height_of_-1.25_ang": ["Mn 0.000 0.000 0.000", "Nb -0.975 -1.336 -2.210", "Nb 0.973 1.350 -2.208", "Nb 0.923 -2.645 0.161", "Nb -0.924 2.660 0.167", "Nb 2.871 -0.032 0.126", "Nb -2.872 0.046 0.129", "Nb 1.389 0.033 2.544", "Nb -1.391 -0.012 2.543", "Nb 1.901 -1.346 -2.186", "Nb -1.897 1.358 -2.184", "Nb -1.898 -2.622 0.155", "Nb 1.891 2.638 0.156", "Nb -0.474 -2.733 2.666", "Nb 0.467 2.748 2.669", "Nb 2.377 -2.691 2.624", "Nb -2.385 2.708 2.627", "Nb 0.001 0.007 -4.518", "Nb -0.010 -4.033 -2.173", "Nb 0.001 4.052 -2.173", "Nb 3.825 1.354 -2.189", "Nb -3.835 -1.336 -2.186", "Nb -3.814 2.706 0.140", "Nb -4.263 -0.005 2.638", "Nb -3.331 -2.707 2.652", "Nb 3.332 2.724 2.653", "Nb 0.476 -1.328 4.955", "Nb -0.485 1.345 4.956"], "at_the_reference": ["Mn 0.000 0.000 0.000", "Nb 0.956 1.348 -2.333", "Nb -0.956 -1.348 2.333", "Nb 0.958 1.349 2.335", "Nb -0.958 -1.349 -2.335", "Nb -0.949 2.703 -0.001", "Nb 0.949 -2.703 0.001", "Nb 2.867 0.003 0.000", "Nb -2.867 -0.003 0.000", "Nb -1.884 1.335 2.299", "Nb 1.884 -1.335 -2.299", "Nb -1.886 1.334 -2.302", "Nb 1.886 -1.334 2.302", "Nb 1.887 2.666 -0.001", "Nb -1.887 -2.666 0.001", "Nb 0.001 0.000 -4.666", "Nb -0.001 0.000 4.666", "Nb 0.000 4.044 2.329", "Nb 0.000 4.043 -2.331", "Nb 0.000 -4.043 2.331", "Nb 0.000 -4.044 -2.329", "Nb 3.814 1.347 2.329", "Nb 3.814 1.348 -2.329", "Nb -3.814 -1.348 2.329", "Nb -3.814 -1.347 -2.329", "Nb 3.815 -2.697 0.000"]}, "notes_on_the_results": {"doubts": ["In PBEsol the largest moments at the main sites are 1.73, 1.95, 1.76 and 1.53 μB, unlike r²SCAN's, so its energies are of another magnetic state.", "In RPBE the largest moments at the main sites are 2.58, 2.64, 2.61 and 2.49 μB, unlike r²SCAN's, so its energies are of another magnetic state."]}, "run_times": ["r²SCAN relaxation of the perfect crystal, in the DFT code (1 atoms): 10 s on 8 vCPUs (AMD EPYC).", "r²SCAN single points of the perfect crystal, in the DFT code (9 atoms): 92 s on 8 vCPUs (AMD EPYC).", "r²SCAN relaxations and single points along a slip, in the DFT code (9 atoms): 544 s on 16 vCPUs (AMD EPYC).", "a search of a guest's sites and forms on the learned potential PET-MAD (108 atoms): 45 s on 16 vCPUs (AMD EPYC).", "r²SCAN runs of the wide cell without a guest, in the DFT code, 2 runs (108 atoms): 439 to 517 s each on 16 vCPUs (AMD EPYC, AMD EPYC 9755).", "r²SCAN relaxation and single point of a guest at one site, in the DFT code (108 atoms): 1,755 s on 32 vCPUs (AMD EPYC 9755).", "r²SCAN relaxation and single point of a guest at one site, in the DFT code, 3 runs (108 atoms): 79 to 94 s each on one H100.", "r²SCAN relaxation and single point of a guest at one site, in the DFT code (108 atoms): 2,495 s on 16 vCPUs (Intel Xeon 6975P-C).", "PBEsol search for the perfect crystal's volume, in the DFT code (1 atoms): 4 s on 8 vCPUs (AMD EPYC).", "PBEsol single points on r²SCAN's structures, in the DFT code (108 atoms): 996 s on 16 vCPUs (AMD EPYC 9755).", "PBEsol single points on r²SCAN's structures, in the DFT code, 3 runs (108 atoms): 29 to 31 s each on one H100.", "RPBE search for the perfect crystal's volume, in the DFT code (1 atoms): 4 s on 8 vCPUs (AMD EPYC).", "RPBE single points on r²SCAN's structures, in the DFT code (108 atoms): 1,779 s on 16 vCPUs (Intel Xeon).", "RPBE single points on r²SCAN's structures, in the DFT code, 3 runs (108 atoms): 29 to 32 s each on one H100."]}